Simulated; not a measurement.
{"series": "Adsorption of ethyl compounds, EtX, on TiN(111), with a full layer of NH in the places of the next N, beyond DFT", "what_changes": "the head group X", "about": "These values are gathered from the members' own records, and the series may have further members that aren't given here. A pair of members is compared in the methods that have both. The methods disagree on it if two put it in opposite orders, each by more than any stated margin, and it's otherwise too close to tell if one is within that margin. Signs are counted likewise. A percentage is null where the mean size is within the margin. Agreement between methods doesn't show that they're right.", "quantities": [{"quantity": "adsorption energy, in eV", "methods_and_checks": ["Plane-wave PAW DFT, with one adsorbate in a periodic slab's cell. A learned potential proposed the poses, r²SCAN+rVV10 relaxed the best, and the other functionals took its lowest structure, which they relaxed again on metals and left as it was elsewhere, so another form may be lower in them. Each value is for the lowest structure found in which the adsorbate stays whole, counted from the clean slab and the free adsorbate, and is negative for binding. A member that reacted in every start, or in effect in its lowest structure, is missing. Reactions weren't searched for and no barrier was calculated, so a member with no remark on a lower product may be only metastable too. Members can also differ in their cell, as each one's coverage shows, and unlike surfaces in their slab's thickness and in how fully they're ended. The methods beyond DFT are single points on r²SCAN+rVV10's structures. The RPA takes the whole slab and PBEsol's orbitals, and rSE adds renormalised single excitations. A CCSD(T)-corrected value is RPA+rSE's on the slab, or failing that r²SCAN+rVV10's, plus CCSD(T)'s difference from it on a capped cluster."], "members": [{"member": "EtOH", "note": "1.1 per nm²; hydrogen-bonded; in r²SCAN+rVV10 its class is unchecked against measurements; in RPA its class is unchecked against measurements", "RPA": -0.36, "r²SCAN+rVV10": -0.49, "rev-vdW-DF2": -0.4, "vdW-DF2": -0.36}, {"member": "EtSH", "note": "1.1 per nm²; no bond to the surface; in r²SCAN+rVV10 its class is unchecked against measurements; in RPA its class is unchecked against measurements", "RPA": -0.32, "r²SCAN+rVV10": -0.43, "rev-vdW-DF2": -0.37, "vdW-DF2": -0.36}], "agreement": {"margin": 0.05, "all methods": {"on_each_member's_sign": {"agree": 2, "disagree": 0}, "on_each_pair's_order": {"agree": 0, "disagree": 0, "too_close_to_tell": 1}}, "r²SCAN+rVV10 against RPA": {"on_each_member's_sign": {"agree": 2, "disagree": 0}, "on_each_pair's_order": {"agree": 0, "disagree": 0, "too_close_to_tell": 1}, "mean_difference": -0.12, "mean_absolute_difference_as_percent_of_the_mean_size": 35.3, "mean_absolute_difference_in_changes_between_members_as_percent_of_their_mean_size": null}, "rev-vdW-DF2 against RPA": {"on_each_member's_sign": {"agree": 2, "disagree": 0}, "on_each_pair's_order": {"agree": 0, "disagree": 0, "too_close_to_tell": 1}, "mean_difference": -0.045, "mean_absolute_difference_as_percent_of_the_mean_size": 13.2, "mean_absolute_difference_in_changes_between_members_as_percent_of_their_mean_size": null}, "vdW-DF2 against RPA": {"on_each_member's_sign": {"agree": 2, "disagree": 0}, "on_each_pair's_order": {"agree": 0, "disagree": 0, "too_close_to_tell": 1}, "mean_difference": -0.02, "mean_absolute_difference_as_percent_of_the_mean_size": 5.9, "mean_absolute_difference_in_changes_between_members_as_percent_of_their_mean_size": null}}}]}